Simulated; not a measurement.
{"title": "A molecule breaks one of a surface atom's bonds (the etchant: HF; the proton's relay: HF; the surface: amorphous Si₃N₄ with 4.3 F and 4.3 NH per nm²; the site: 2; the bond: to *N (a back bond); the atom's end groups: F₃; the atom's bonds to the solid: 1; the earlier steps: 2 × HF)", "sort": "a molecule breaks one of a surface atom's bonds", "series": [{"series": "A molecule breaks one of a surface atom's bonds (the etchant: HF; the surface: amorphous Si₃N₄ with 4.3 F and 4.3 NH per nm²; the site: 2; the bond: to *N (a back bond); the atom's end groups: F₃; the atom's bonds to the solid: 1; the earlier steps: 2 × HF)", "what_changes": "the proton's relay", "here": "HF"}, {"series": "A molecule breaks one of a surface atom's bonds (the etchant: HF; the proton's relay: HF; the atom's end groups: F₃; the atom's bonds to the solid: 1; the earlier steps: 2 × HF; the kind of bond: one to the solid)", "what_changes": "the surface and its site", "here": "amorphous Si₃N₄ with 4.3 F and 4.3 NH per nm²; site 2; (*N)SiF₃; bond to *N (a back bond)"}, {"series": "A molecule breaks one of a surface atom's bonds (the etchant: HF; the proton's relay: HF; the surface: amorphous Si₃N₄ with 4.3 F and 4.3 NH per nm²; the site: 2; the atom's end groups at first: F; the kind of bond: one to the solid; the earlier steps' gas: HF)", "what_changes": "the number of earlier steps on that atom, and where an atom has unlike bonds the one that breaks", "here": "2, (*N)SiF₃, bond to *N (a back bond)"}], "method": "The structures were to be converged with r²SCAN+rVV10 on a slab, in VASP 6.6.1, after any search for them with a learned potential.", "no_result": "The potential found no product of an earlier step that holds together. ", "run_times": ["search for the lowest product with the learned potential PET-MAD and D3(BJ), 2 runs (97 atoms): 354 to 442 s each on 16 vCPUs (AMD EPYC, Intel Xeon)."]}